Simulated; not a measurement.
{"film": "amorphous In–Ga–Zn oxide (In:Ga:Zn = 1:3:6)", "defect": "a doubly ionised oxygen vacancy", "series": "Oxygen vacancies in whole cells of amorphous In–Ga–Zn oxides, from film to film", "method": "Plane-wave PAW DFT in our DFT code, at the one k-point (¼, ¼, ¼) and at the film's own fixed lattice. r²SCAN found the structures, with the middle of a smooth cutoff at 330 eV in the searches and then at 540 eV. HSE06, DD-PBE0 and HISS are single points at those structures, at 510 eV. DD-PBE0 has 1/ε∞ = 0.288 of exact exchange, by the film's calculated ε∞, and HISS is a double range-separated hybrid. An even number of electrons was relaxed without spin, and then tested for a lower magnetic state in r²SCAN, but not in the hybrids. \"HSE06, relaxed\" has each structure converged again in HSE06. The search alone was at the k-point (½, ½, ½). A site is named by the metals about its O in the perfect film. A vacancy's site is the O's place that is left over when all O are matched to those by the least movement. The vacancy was relaxed at every O, and again with each near O halfway into it. Further starts came from a learned potential, which relaxed nine hard shakes at every O, and annealed the 16 lowest sites for 16 ps at up to 900 K. The neutral vacancy was relaxed at every O and about the lowest ionised forms, with metals drawn together, but had no anneal of its own, which may raise the level. A neutral form counts only if it keeps its electrons, though one that gives them to the conduction band may lie lower. A minimum or a hop wasn't kept if its atoms that move over 0.5 Å (16 or more, for a neutral form) form a chain across the cell, and so join their own images. A glass can relax for good when it's disturbed. So at low or limiting minima the defect was undone and the film relaxed, and any gain of over 0.05 eV was added back there, and at each minimum that is nearer to that film than to the first. That test can miss a gain, so a low site may still owe some of its depth to one. It can also find a gain that a form hadn't taken, which puts that form too high. A vacancy's O was put back in its own place and in other holes, 24 of them for the lowest sites. Hops between those minima were then tried in rounds, the likeliest to carry the flow first, by nudged elastic bands, and each saddle was converged and relaxed down both sides. It gets the lesser of their gains, and lies no lower than either. A converged elastic band also joins its own ends, at its top, and a low one that failed to was run longer, with twice the images. A band can step over a narrow saddle or a gain, or pass through a minimum or a hop that spans the cell, and so may join its ends too low. A minimum's chain across the cell was counted from the first film. But once the search had ended, up to two refused minima of charge +2 were tested further, if they lay over 0.05 eV under the lowest and had no chain as counted from a film that had relaxed for good. Each was kept if it stayed that low after more tests for a gain, and also after allowing for its change against plain vacancies in a cell four times as large. A gain that those tests found was also added back at any kept minimum that is nearer to its film than to every earlier one. The long-range barrier is the top of the lowest way that was found from a site to its own periodic image, over the cell's lowest site, without the zero-point energy. The diffusivity D is that of one defect in equilibrium on the whole periodic network, as the mean of three axes. The search aims at the lowest way in any direction, so D is often that of one channel, which repeats from cell to cell. Rates are from harmonic transition-state theory with quantum modes and no thermal expansion, times Skodje and Truhlar's tunnelling factor for a parabolic barrier. A prefactor is one saddle's rate divided by exp(−barrier/kT), so it includes the zero-point energy, which the barrier leaves out. Every method's rate has r²SCAN's prefactor, in which any other mode within 15 cm⁻¹ of zero counts as 15. The modes are the whole cell's, at the search's settings. A site's share of the time includes its vibrations' free energy, and a rate from the lowest site counts only for that site's share. Only the sites and saddles that matter most were converged at 540 eV, and have their own hybrids and modes. The rest keep the search's energies, moved as those moved on average, though a hybrid can reorder them by a few tenths of an eV. A linear fit of ours, of the hybrids' energies to interatomic distances, then picked any further minima of charge +2 that a hybrid might put under the lowest, and up to three of those were converged too. One was passed over if it lay in another relaxed film, or if its own or a neighbour's undoing showed a gain in r²SCAN, or by that fit one of over half its depth in a hybrid. No value is the fit's. It also picked saddles to converge, where their assumed heights made a hybrid's way across seem too low or too high. A step's free energy is never taken as lower than that of either end. Where unconverged minima more than halved D in that way, the weightiest were converged too. A missed hop would make D too low, and a missed deeper site too high. A real film also has rarer and deeper sites than one cell, and other defects that trap, so fewer defects should move more slowly there. A formation energy has the Fermi level at the same method's conduction edge, with the atoms at rest, counts O from ½O₂ and H from ½H₂, and has Kumagai and Oba's correction for a charge's images, as the mean over the cell's converged structures at that charge. The level is the Fermi level at which the lowest forms that were found at the two charges tie, wherever they lie in the cell. It's counted from that edge, so one in the gap is negative. D is the vacancy's, as the net flow of O that it carries, and not a tracer's. D at the edge is for the Fermi level at the conduction edge, if the ionised vacancy freely becomes the cell's lowest neutral one, which is assumed not to move. That one's hops would raise it, and a lower neutral form would lower it. It leaves out the charge +1, and the change in vibrations between those two. In, Ga and Zn count as bonded to O within 2.65, 2.35 and 2.5 Å, and to H within 2.45, 2.2 and 2.25. A bond to O is broken or made if it passes that by 0.15 Å on both sides.", "film's_making": "The film is modelled by 8 cubic, periodic and stoichiometric cells of 154 atoms, with no surface and no hydrogen of their own. A learned potential cooled each from a melt, at 10 K/ps from 1,900 to 700 K, at no pressure. r²SCAN relaxed the cells to zero pressure, though a cube keeps a shear stress of about 1 GPa, and aged them: it put a vacancy (neutral, and +2) or a proton at each O, or a hydride beside each metal atom, relaxed, undid that and relaxed again, and kept any form that was over 0.04 eV lower with no O–O or metal–metal bond. A wider search can still find lower ones. A sputtered or ALD film isn't made so, and its structure may differ.", "known_errors": "An ionised vacancy's change fills much of so small a cell, so one cell's figures are rough. In six cells of different compositions, r²SCAN's search went on with more starts at every O, about 65% more hops and a longer anneal at 1,000 K. That found a lower way across in three, by 0.10 to 0.32 eV, and moved the barrier by 0.13 eV (root mean square; 9%) and D at 300 °C by 0.9 of a decade. In 12 cells the lowest site and the two weightiest saddles were converged again in a cell eight times as large, in r²SCAN at the lower cutoff and with no new search. The heights of 19 saddles moved by 0.27 eV (root mean square; 19% of the mean barrier), and by up to 0.8, while 5 didn't converge. None of those cells was of lowered density. A minimum that is nearer to several relaxed films than to the first takes the greatest of their gains, which may be too much. At the search's own sites every method takes r²SCAN's gain, which the lowest has in about a third of the cells. Some of a site's depth in a hybrid may be a gain of the film's that r²SCAN lacks. The remaining tests were of single hops in such films. At the full cutoff and with opposite finite differences, 12 hops' r²SCAN prefactors moved by 0.08 of a decade (root mean square; 20%), but the harmonic approximation itself wasn't tested. At the same structures, 31 r²SCAN barriers differed in VASP by 0.05 eV (root mean square; 6%). Against the RPA at the same structures, 36 barriers of defects with H were on average 12% lower in r²SCAN, and 7 to 8% in HSE06 and DD-PBE0, while HISS's scattered by 12%. For 24 of bare vacancies, the root mean square difference was 5% in HSE06 and DD-PBE0, 10% in r²SCAN and 14% in HISS.", "lab_check": "We found no measured barrier or rate that is known to be this defect's, so these values are unchecked. Models of films' anneals and transistors' drift that were built on like calculations have missed their tests against measurements.", "cell": {"name": "cell 3", "atoms": "In7 Ga21 Zn42 O84", "side_Å": 12.53, "film's_density_g/cm³": 5.44, "defects_per_cm³": "5e+20"}, "search": "645 relaxations and 630 tried hops gave 562 minima and 345 saddles that were kept. Of those, 8 sites and 10 tops were converged at 540 eV and kept, which in r²SCAN at 300 °C have 94% of the defect's time and 78% of the resistance. The main ones are given.", "lowest_sites": [{"site": "O 109 (GaZn2)", "film's_change": {"furthest_move": "O by 1.45 Å", "move_over_0.5_Å": "5 O, 7 Zn and 2 Ga", "bonds_broken": "1 Ga–O and 7 Zn–O", "bonds_made": "4 Ga–O and 7 Zn–O"}, "over_the_lowest_eV": {"r²SCAN": 0.0, "HSE06": 0.11, "DD-PBE0": 0.18, "HISS": 0.38, "HSE06, relaxed": 0.11}, "share_of_the_defect's_time_in_r²SCAN": {"100 °C": "51%", "400 °C": "31%"}}, {"site": "O 109 (GaZn2)", "film's_change": {"furthest_move": "O by 1.46 Å", "move_over_0.5_Å": "7 O, 6 Zn and 2 Ga", "bonds_broken": "1 Ga–O and 6 Zn–O", "bonds_made": "4 Ga–O and 7 Zn–O"}, "over_the_lowest_eV": {"r²SCAN": 0.02, "HSE06": 0.14, "DD-PBE0": 0.21, "HISS": 0.46, "HSE06, relaxed": 0.14}, "share_of_the_defect's_time_in_r²SCAN": {"100 °C": "29%", "400 °C": "18%"}}, {"site": "O 108 (Zn4)", "film's_change": {"furthest_move": "Ga by 1.41 Å", "move_over_0.5_Å": "1 Ga, 5 Zn and 5 O", "bonds_broken": "1 Ga–O and 2 Zn–O", "bonds_made": "1 Ga–O and 5 Zn–O"}, "over_the_lowest_eV": {"r²SCAN": 0.08, "HSE06": 0.13, "DD-PBE0": 0.16, "HISS": 0.24, "HSE06, relaxed": 0.13}, "share_of_the_defect's_time_in_r²SCAN": {"100 °C": "14%", "400 °C": "33%"}}, {"site": "O 94 (InZn2)", "film's_change": {"furthest_move": "O by 1.07 Å", "move_over_0.5_Å": "4 O, 1 Ga and 5 Zn", "bonds_broken": "2 Ga–O and 3 Zn–O", "bonds_made": "1 Ga–O and 4 Zn–O"}, "over_the_lowest_eV": {"r²SCAN": 0.11, "HSE06": 0.0, "DD-PBE0": 0.0, "HISS": 0.0, "HSE06, relaxed": 0.0}, "share_of_the_defect's_time_in_r²SCAN": {"100 °C": "0%", "400 °C": "0%"}}], "lowest_way_across_in_r²SCAN": {"steps": 12, "sites": "O 79 (Ga2Zn), O 70 (In2Zn), O 111 (GaZn3), O 146 (GaZn3), O 139 (GaZn3), O 138 (InZn3), O 109 (GaZn2), O 79 (Ga2Zn)"}, "limiting_steps": [{"step": "the film rearranges about the defect", "top": "a saddle", "sites": ["Ga2Zn"], "O_moves_Å": 2.15, "film's_change": {"furthest_move": "O by 2.15 Å", "move_over_0.5_Å": "2 O and 2 Zn", "bonds_broken": "1 Ga–O and 5 Zn–O", "bonds_made": "2 Ga–O and 1 Zn–O"}, "moving_O's_metals": "Ga at 1.79 Å (4 O), Ga at 1.94 Å (5 O), Zn at 2.02 Å (4 O)", "atoms_within_3.5_Å_of_the_moving_O_xyz": "O 0.00 0.00 0.00; Ga -0.95 -1.34 0.71; Ga 1.70 0.85 0.38; Zn -1.04 1.62 0.61; O 0.67 2.39 -0.08; O -2.07 -0.24 1.68; O 2.67 -0.05 -0.90; O -2.08 -1.81 -0.73; O 1.52 0.68 2.40; Ga -1.66 -1.07 -2.36; O -0.05 -2.84 1.23; Zn 1.55 -1.34 2.41; O -0.17 -0.53 -3.14; In 1.94 -0.65 -2.70", "imaginary_wavenumber_cm⁻¹": 66, "over_the_lowest_site_eV": {"r²SCAN": 1.53, "HSE06": 1.68, "DD-PBE0": 1.75, "HISS": 1.98, "HSE06, relaxed": 1.68}, "prefactor_from_r²SCAN's_lowest_site_THz": {"100 °C": 170.0, "200 °C": 170.0, "300 °C": 180.0, "400 °C": 180.0}, "share_of_the_network's_resistance_in_r²SCAN": {"100 °C": "58%", "400 °C": "50%"}, "sets_the_barrier_in": ["r²SCAN"]}, {"step": "O moves into the vacancy", "top": "a saddle", "sites": ["InZn2", "Zn4"], "O_moves_Å": 2.47, "film's_change": {"furthest_move": "O by 2.47 Å", "move_over_0.5_Å": "4 O and 4 Zn", "bonds_broken": "1 In–O and 4 Zn–O", "bonds_made": "1 In–O and 5 Zn–O"}, "moving_O's_metals": "Zn at 1.80 Å (3 O), Zn at 1.82 Å (3 O)", "atoms_within_3.5_Å_of_the_moving_O_xyz": "O 0.00 0.00 0.00; Zn 0.15 0.01 1.79; Zn 0.94 -1.10 -1.11; Zn -2.46 -0.60 0.66; O -0.07 -0.48 -2.86; O -1.32 -1.27 2.36; O -2.74 -0.54 -1.27; O 1.96 1.64 -1.82; In 0.87 2.98 -0.72; Ga -1.62 -1.28 -2.44; O -2.83 1.11 1.42; Zn -1.83 2.68 1.17; O -0.72 -2.84 -1.88", "imaginary_wavenumber_cm⁻¹": 101, "over_the_lowest_site_eV": {"r²SCAN": 1.53, "HSE06": 1.6, "DD-PBE0": 1.67, "HISS": 1.88, "HSE06, relaxed": 1.59}, "prefactor_from_r²SCAN's_lowest_site_THz": {"100 °C": 160.0, "200 °C": 180.0, "300 °C": 190.0, "400 °C": 200.0}, "share_of_the_network's_resistance_in_r²SCAN": {"100 °C": "17%", "400 °C": "16%"}}, {"step": "O moves into the vacancy", "top": "a saddle", "sites": ["Ga2Zn", "Ga2Zn"], "O_moves_Å": 1.83, "film's_change": {"furthest_move": "O by 1.83 Å", "move_over_0.5_Å": "4 O, 2 Ga and 1 Zn", "bonds_broken": "1 Ga–O and 2 Zn–O", "bonds_made": "1 Ga–O and 2 Zn–O"}, "moving_O's_metals": "Ga at 1.79 Å (3 O), Ga at 1.85 Å (4 O), Zn at 2.28 Å (4 O)", "atoms_within_3.5_Å_of_the_moving_O_xyz": "O 0.00 0.00 0.00; Ga 0.44 0.09 -1.73; Ga 1.22 -0.20 1.37; Zn -1.54 0.40 1.63; O 0.14 0.78 2.55; O 1.49 -1.98 1.29; Ga -0.03 -2.86 0.56; O -0.92 -0.48 -2.74; O 2.05 0.39 -2.40; O -2.52 1.83 0.98; O 2.69 0.77 1.81; O -1.77 -2.94 -0.06; Zn 1.22 2.49 2.03; Zn -2.49 0.56 -2.31", "imaginary_wavenumber_cm⁻¹": 43, "over_the_lowest_site_eV": {"r²SCAN": 1.56, "HSE06": 1.65, "DD-PBE0": 1.71, "HISS": 1.96, "HSE06, relaxed": 1.65}, "prefactor_from_r²SCAN's_lowest_site_THz": {"100 °C": 41.0, "200 °C": 42.0, "300 °C": 43.0, "400 °C": 43.0}, "share_of_the_network's_resistance_in_r²SCAN": {"100 °C": "4%", "400 °C": "4%"}}, {"step": "O moves into the vacancy", "top": "a saddle", "sites": ["Ga2Zn", "GaZn3"], "O_moves_Å": 1.56, "film's_change": {"furthest_move": "Zn by 1.62 Å", "move_over_0.5_Å": "3 Zn, 3 O and 1 Ga", "bonds_broken": "5 Zn–O", "bonds_made": "1 Ga–O and 3 Zn–O"}, "moving_O's_metals": "Ga at 1.84 Å (4 O), Zn at 2.06 Å (4 O), Zn at 2.25 Å (4 O)", "atoms_within_3.5_Å_of_the_moving_O_xyz": "O 0.00 0.00 0.00; Ga 1.59 -0.56 0.72; Zn -1.38 0.36 1.49; Zn -1.10 -1.52 -1.25; Ga 0.16 0.92 -2.22; O -1.04 -0.30 -2.69; O -2.93 0.39 0.30; O 2.61 -1.41 -0.57; O 2.36 0.86 1.72; O 1.90 0.76 -2.44; O -1.85 -2.61 0.07; O 1.83 -1.69 2.22; O -0.56 1.29 3.05; O 0.32 -2.78 -1.96", "imaginary_wavenumber_cm⁻¹": 82, "over_the_lowest_site_eV": {"r²SCAN": 1.52, "HSE06": 1.52, "DD-PBE0": 1.53, "HISS": 1.6, "HSE06, relaxed": 1.52}, "prefactor_from_r²SCAN's_lowest_site_THz": {"100 °C": 1.2, "200 °C": 1.8, "300 °C": 2.2, "400 °C": 2.5}, "share_of_the_network's_resistance_in_r²SCAN": {"100 °C": "1%", "400 °C": "1%"}, "sets_the_barrier_in": ["HSE06", "HSE06, relaxed"]}, {"step": "O moves into the vacancy", "top": "a saddle", "sites": ["InZn2", "InZn3"], "O_moves_Å": 2.81, "film's_change": {"furthest_move": "O by 2.81 Å", "move_over_0.5_Å": "3 O and 6 Zn", "bonds_broken": "1 In–O, 1 Ga–O and 5 Zn–O", "bonds_made": "1 In–O, 1 Ga–O and 5 Zn–O"}, "moving_O's_metals": "Zn at 1.92 Å (4 O), Zn at 1.96 Å (4 O), Ga at 2.11 Å (5 O), Zn at 2.35 Å (4 O)", "atoms_within_3.5_Å_of_the_moving_O_xyz": "O 0.00 0.00 0.00; Zn 0.14 -0.04 1.91; Zn 0.41 1.57 -1.10; Ga -2.05 -0.45 -0.17; Zn 2.05 -0.69 -0.92; O -1.36 -1.33 -1.65; O -1.94 -0.17 1.80; O 1.62 0.57 -2.25; Zn -0.35 -2.90 -1.38; O 1.35 2.94 -0.05; O 0.87 1.52 2.73; O 0.76 -1.72 2.66; O -1.08 2.22 -2.30; O 3.33 -0.41 0.45", "imaginary_wavenumber_cm⁻¹": 95, "over_the_lowest_site_eV": {"r²SCAN": 1.46, "HSE06": 1.49, "DD-PBE0": 1.58, "HISS": 1.84, "HSE06, relaxed": 1.49}, "prefactor_from_r²SCAN's_lowest_site_THz": {"100 °C": 27.0, "200 °C": 26.0, "300 °C": 26.0, "400 °C": 26.0}, "share_of_the_network's_resistance_in_r²SCAN": {"100 °C": "0%", "400 °C": "0%"}, "sets_the_barrier_in": ["DD-PBE0", "HISS"]}], "long-range_barrier_eV": {"r²SCAN": 1.53, "HSE06": 1.52, "DD-PBE0": 1.58, "HISS": 1.84, "HSE06, relaxed": 1.51}, "its_range_across_methods": {"eV": 0.33, "percent_of_their_mean": 20}, "that_barrier_plus_the_lowest_site's_formation_energy_eV": {"r²SCAN": 4.27, "HSE06": 4.53, "DD-PBE0": 5.49, "HISS": 5.67, "HSE06, relaxed": 4.56}, "plainly_relaxed_vacancies_over_the_lowest_site_in_r²SCAN_eV": {"least": 0.08, "median": 1.29}, "level_(+2/0)_between_the_lowest_forms,_from_the_conduction_edge_eV": {"r²SCAN": 0.09, "HSE06": -0.13, "DD-PBE0": -0.55, "HISS": -0.33, "HSE06, relaxed": -0.15}, "diffusivity": {"100 °C": {"log10_of_D_in_cm²/s": {"r²SCAN": -21.1, "HSE06": -21.6, "DD-PBE0": -21.9, "HISS": -24.3, "HSE06, relaxed": -21.6}, "range_in_decades": 3.1, "log10_of_D_at_the_edge": {"r²SCAN": -21.1, "HSE06": -24.1, "DD-PBE0": -35.7, "HISS": -32.5, "HSE06, relaxed": -24.6}}, "200 °C": {"log10_of_D_in_cm²/s": {"r²SCAN": -16.8, "HSE06": -17.2, "DD-PBE0": -17.5, "HISS": -19.2, "HSE06, relaxed": -17.2}, "range_in_decades": 2.4, "log10_of_D_at_the_edge": {"r²SCAN": -16.8, "HSE06": -18.8, "DD-PBE0": -28.1, "HISS": -25.5, "HSE06, relaxed": -19.2}}, "300 °C": {"log10_of_D_in_cm²/s": {"HSE06": -14.4, "DD-PBE0": -14.7, "HISS": -16.0, "HSE06, relaxed": -14.4}, "range_in_decades": 2.0}, "400 °C": {"log10_of_D_in_cm²/s": {"r²SCAN": -12.1, "HSE06": -12.4, "DD-PBE0": -12.7, "HISS": -13.8, "HSE06, relaxed": -12.4}, "range_in_decades": 1.7, "log10_of_D_at_the_edge": {"r²SCAN": -12.1, "HSE06": -13.0, "DD-PBE0": -19.5, "HISS": -17.7, "HSE06, relaxed": -13.3}}}, "Arrhenius_fit_of_D": {"activation_energy_eV": {"r²SCAN": 1.5, "HSE06": 1.52, "DD-PBE0": 1.53, "HISS": 1.75, "HSE06, relaxed": 1.52}, "log10_of_D0_in_cm²/s": {"r²SCAN": -0.8, "HSE06": -1.0, "DD-PBE0": -1.2, "HISS": -0.7, "HSE06, relaxed": -1.0}}, "notes": ["The defect was undone at 65 minima of charge +2, and the film gained under 0.05 eV at each."], "run_times": ["rough r²SCAN relaxations of a search, in our DFT code, 235 runs (154 atoms): 51 to 1,215 s each on 4 vCPUs (AMD EPYC, Intel Xeon).", "rough r²SCAN searches for saddles, from guesses or nudged elastic bands, with their descents, in our DFT code, 304 runs (153 atoms): 92 to 4,087 s each on 4 vCPUs (AMD EPYC, Intel Xeon).", "r²SCAN relaxation and single point, in our DFT code, 8 runs (153 atoms): 160 to 235 s each on 8 vCPUs (AMD EPYC, Intel Xeon).", "single points in HSE06, DD-PBE0, HISS, with the search for lower states, in our DFT code, 16 runs (153 atoms): 39 to 63 s each on one H100.", "HSE06 relaxation and single point, in our DFT code, 5 runs (153 atoms): 21 to 34 s each on one H100.", "the whole cell's rough r²SCAN force constants, by finite differences, in our DFT code, 13 runs (153 atoms): 4,485 to 10,573 s each on 4 vCPUs (AMD EPYC, Intel Xeon).", "single points in HSE06, DD-PBE0, HISS, with the search for lower states, in our DFT code, 2 runs (153 atoms): 827 to 1,217 s each on 16 vCPUs (Intel Xeon).", "HSE06 relaxation and single point, in our DFT code, 3 runs (153 atoms): 462 to 832 s each on 16 vCPUs (Intel Xeon).", "r²SCAN saddle search and single point, in our DFT code, 10 runs (153 atoms): 172 to 263 s each on 8 vCPUs (AMD EPYC, Intel Xeon).", "HSE06 saddle search and single point, in our DFT code (153 atoms): 647 s on 16 vCPUs (Intel Xeon).", "HSE06 saddle search and single point, in our DFT code, 9 runs (153 atoms): 23 to 44 s each on one H100.", "the whole cell's rough r²SCAN force constants, by finite differences, in our DFT code, 5 runs (153 atoms): 113 to 202 s each on one H100.", "the molecule O₂ in each method, in our DFT code (2 atoms): 270 s on 8 vCPUs (AMD EPYC)."]}